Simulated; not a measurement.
{"series": "Adsorption of AlMe3 on bare TiO₂ and SrTiO₃", "what_changes": "the form and face", "about": "These values are gathered from the members' own records, and the series may have further members that aren't given here. A pair of members is compared in the methods that have both. The methods disagree on it if two put it in opposite orders, each by more than any stated margin, and it's otherwise too close to tell if one is within that margin. Signs are counted likewise. A percentage is null where the mean size is within the margin. Agreement between methods doesn't show that they're right.", "quantities": [{"quantity": "adsorption energy, in eV", "methods_and_checks": ["Plane-wave PAW DFT, with one adsorbate in a periodic slab's cell. A learned potential proposed the poses, r²SCAN+rVV10 relaxed the best, and the other functionals took its lowest structure, which they relaxed again on metals and left as it was elsewhere, so another form may be lower in them. Each value is for the lowest structure found in which the adsorbate stays whole, counted from the clean slab and the free adsorbate, and is negative for binding. A member that reacted in every start, or in effect in its lowest structure, is missing. Reactions weren't searched for and no barrier was calculated, so a member with no remark on a lower product may be only metastable too. Members can also differ in their cell, as each one's coverage shows, and unlike surfaces in their slab's thickness and in how fully they're ended."], "members": [{"member": "bare rutile TiO₂(110)", "note": "0.9 per nm²; C bonded to the surface's Ti at 2.17 Å, with 1 Al–C bond much stretched; counted from the monomer, though its vapour can be largely dimers; the search also met a lower product of a reaction, at -3.46 eV in r²SCAN+rVV10; its class is unchecked against measurements; its own record has a doubt", "r²SCAN+rVV10": -1.56, "rev-vdW-DF2": -1.26, "RPBE-D3": -1.27, "HSE06-D3": -1.73, "ωB97M-V": -1.67}, {"member": "bare anatase TiO₂(101)", "note": "0.9 per nm²; Al bonded to the surface's O at 1.82 Å; counted from the monomer, though its vapour can be largely dimers; its class is unchecked against measurements", "r²SCAN+rVV10": -1.65, "rev-vdW-DF2": -1.37, "RPBE-D3": -1.37, "HSE06-D3": -1.8, "ωB97M-V": -1.59}, {"member": "bare anatase TiO₂(001)", "note": "0.8 per nm²; C bonded to the surface's Ti at 2.15 Å, with 1 Ti–O bond of the slab opened; counted from a metastable form of the clean slab; counted from the monomer, though its vapour can be largely dimers; the search also met a lower product of a reaction, at -4.05 eV in r²SCAN+rVV10; its class is unchecked against measurements", "r²SCAN+rVV10": -2.48, "rev-vdW-DF2": -2.12, "RPBE-D3": -2.13, "HSE06-D3": -2.73, "ωB97M-V": -2.47}, {"member": "bare tetragonal SrTiO₃(001), TiO₂-ended", "note": "0.8 per nm²; Al bonded to the surface's O at 1.80 Å; counted from the monomer, though its vapour can be largely dimers; the search also met a lower product of a reaction, at -3.32 eV in r²SCAN+rVV10; its class is unchecked against measurements", "r²SCAN+rVV10": -2.46, "rev-vdW-DF2": -2.03, "RPBE-D3": -2.05, "HSE06-D3": -2.68, "ωB97M-V": -2.53}, {"member": "bare tetragonal SrTiO₃(001), SrO-ended", "note": "0.8 per nm²; Al bonded to the surface's O at 1.77 Å; counted from the monomer, though its vapour can be largely dimers; its class is unchecked against measurements", "r²SCAN+rVV10": -3.2, "rev-vdW-DF2": -2.81, "RPBE-D3": -2.92, "HSE06-D3": -3.42, "ωB97M-V": -3.23}], "agreement": {"margin": 0.05, "all methods": {"on_each_member's_sign": {"agree": 5, "disagree": 0}, "on_each_pair's_order": {"agree": 8, "disagree": 2}}, "rev-vdW-DF2 against r²SCAN+rVV10": {"on_each_member's_sign": {"agree": 5, "disagree": 0}, "on_each_pair's_order": {"agree": 9, "disagree": 0, "too_close_to_tell": 1}, "mean_difference": 0.352, "mean_absolute_difference_as_percent_of_the_mean_size": 15.5, "mean_absolute_difference_in_changes_between_members_as_percent_of_their_mean_size": 9.5}, "RPBE-D3 against r²SCAN+rVV10": {"on_each_member's_sign": {"agree": 5, "disagree": 0}, "on_each_pair's_order": {"agree": 9, "disagree": 0, "too_close_to_tell": 1}, "mean_difference": 0.322, "mean_absolute_difference_as_percent_of_the_mean_size": 14.2, "mean_absolute_difference_in_changes_between_members_as_percent_of_their_mean_size": 8.0}, "HSE06-D3 against r²SCAN+rVV10": {"on_each_member's_sign": {"agree": 5, "disagree": 0}, "on_each_pair's_order": {"agree": 9, "disagree": 0, "too_close_to_tell": 1}, "mean_difference": -0.202, "mean_absolute_difference_as_percent_of_the_mean_size": 8.9, "mean_absolute_difference_in_changes_between_members_as_percent_of_their_mean_size": 6.1}, "ωB97M-V against r²SCAN+rVV10": {"on_each_member's_sign": {"agree": 5, "disagree": 0}, "on_each_pair's_order": {"agree": 8, "disagree": 1, "too_close_to_tell": 1}, "mean_difference": -0.028, "mean_absolute_difference_as_percent_of_the_mean_size": 2.5, "mean_absolute_difference_in_changes_between_members_as_percent_of_their_mean_size": 10.2}}}]}